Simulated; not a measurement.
{"material": "Cmcm FeAl₆(100) on Fm-3m Mg₂Ge(110)", "family": "metals on semiconductors and insulators", "design": {"substrate": "Mg2Ge", "film": "FeAl6", "fit": 1}, "method": "One abrupt interface between two stoichiometric slabs in vacuum, at 0 K, with the film strained to the substrate. Indices are on the axes of each space group's standard setting. Each crystal was relaxed beforehand in r²SCAN+rVV10 in VASP. The learned potential PET-MAD ranked its faces and endings, and with D3 chose the arrangement, and but for magnetic metals and some other magnets set the film's thinning and inner displacements and each slab's far face, which DFT holds as they are. r²SCAN+rVV10 in our DFT code (PAW, 480 eV, dipole correction) relaxed up to 6 Å on each side of the interface, and the same atoms of each slab alone, for up to three pairs of endings. The values are those of the pair with the highest work of separation less the cost of its two cuts, which is the potential's less what the bare slabs gain in DFT. Band edges are those of the unstrained bulk crystals in HSE06, plus any spin–orbit shift from r²SCAN in VASP, lined up by the atoms' potentials in each slab's middle, and followed to the interface along any field there.", "check_against_measurements": {"summary": "The barriers were compared with published measurements on 249 pairs, whatever face was measured and with a pair's two barriers related by its measured gap, and were 0.45 eV off for electrons and 0.53 for holes (root mean square), with the largest misses on wide gaps. Their differences between two substrates under one metal beat predicting none, though for electrons only narrowly without the gaps of over 5 eV, but those between two metals on one substrate didn't: they were 0.44 eV off against 0.38, though 70% of those measured at 0.2 eV or more had the right sign. The works were compared with those of 62 pairs, mostly from liquid drops on ceramics or glass and then raised by 28% (the median by which the solid metals' calculated surface energies exceed their liquids' measured surface tensions), and were 0.76 J/m² too high on average, most of all on nitrides, SiC and diamond, and their differences were worse than predicting none (1.04 against 0.54 J/m²). The dipole is unchecked. Where two metals' barriers were calculated to differ by 0.65 eV or more, the measured difference was typically a third of that, so a ranking of metals is the calculation's, and may not hold in real contacts. The 25 electron barriers that were calculated at 0.6 eV or less, with 1.5 eV or more for holes, were 0.5 eV too low on average. About a fifth of the library was added after this comparison: most of its magnets, ordered alloys and semimetals, every crystal of over 24 atoms, and those with Pr, Nd or a noble gas. Eleven electron barriers with those metals, seven of them Cr's, were then 0.77 eV off, or 0.43 without Cr on BN, which was 2.2 eV too low. Three more were stopped unfinished.", "properties": {"electron barrier": {"bar": "missed, with an error in a change of substrate of 0.63 eV, against a bar of 0.40 and 1.31 for predicting no change", "least_change_taken_as_resolved": "0.65 eV"}, "hole barrier": {"bar": "missed, with an error in a change of substrate of 0.80 eV, against a bar of 0.40 and 1.71 for predicting no change", "least_change_taken_as_resolved": "0.8 eV"}}, "failed": {"a barrier's change between two metals on one substrate": "an error of 0.44 eV, against a bar of 0.40 and 0.38 for predicting no change", "work of separation": "an error in a change of 1.04 J/m², against a bar of 0.45 and 0.54 for predicting no change"}}, "known_limit": "Against measurements of liquid metals on crystals with a gap, this method's works of separation did worse than predicting no change. They are those of ideal, clean faces, and can be many times the measured ones, above all on diamond, SiC and nitrides. Our DFT code often warns that a k-mesh, which is shifted off Γ, lacks the crystal's symmetry. For 107 bulk crystals with that warning, the HSE06 gaps were within 0.1 eV of VASP's. Its effect on the slabs is untested.", "warnings": ["Nothing tests how far the two crystals would react in time, or whether this interface could be grown. Other faces, endings or oxygen contents can give very different values."], "substrate": {"formula": "Mg2Ge", "space_group": "Fm-3m", "lattice_lengths_A": [6.343, 6.343, 6.343], "face": "(110)", "cells_in_the_ending": 1, "outer_planes_before_relaxing": "Mg₂Ge, Mg₂Ge at 2.2 Å", "on_the_relaxed_bare_face": "each element's outermost atom lies at a depth of 0.0 Å for Ge and 0.1 Å for Mg", "hse06_gap_eV": 0.42, "r2scan_rvv10_gap_without_spin_orbit_coupling_eV": 0.39, "spin_orbit_coupling_included": true, "bare_ionisation_energy_eV": 4.12, "bare_electron_affinity_eV": 3.7}, "film": {"formula": "FeAl6", "space_group": "Cmcm", "lattice_lengths_A": [7.368, 6.39, 8.665], "face": "(100)", "cells_in_the_ending": 1, "outer_planes_before_relaxing": "Al₄, Fe₂Al₄ at 1.3 Å, Al₄ at 2.7 Å", "on_the_relaxed_bare_face": "each element's outermost atom lies at a depth of 0.0 Å for Al and 1.3 Å for Fe", "note": "The lattice lengths are the unstrained crystal's, and the bare levels the strained film's.", "bare_work_function_eV": 4.02}, "fit": "1 cell of FeAl₆(100) on 2 of Mg₂Ge(110), with [010] along [001], in 56.9 Å² and 116 atoms; the film is strained by +3.5% and −0.7% in the plane and −0.3% along its normal", "values": {"electron_barrier_eV": 0.16, "hole_barrier_eV": 0.27, "work_of_separation_J_per_m2": 1.58, "shortest_distance_across_A": 2.62, "interface_dipole_eV": 0.16}, "standard_errors": {}, "definitions": {"electron_barrier_eV": "The substrate's conduction edge less the Fermi level.", "hole_barrier_eV": "The Fermi level less the substrate's valence edge.", "work_of_separation_J_per_m2": "The energy to part the interface into two relaxed slabs, with the film still strained.", "shortest_distance_across_A": "The shortest distance between an atom of the substrate and one of the film.", "interface_dipole_eV": "How far joining raises the film's levels against the substrate's, from where a common vacuum level puts them."}, "search": ["the learned potential PET-MAD, with D3's dispersion, relaxed 32 placings, and has a work of separation of 1.67 J/m² for this one", "Mg₂Ge ends, before relaxing and in one cell of its face, in Mg₂Ge, Mg₂Ge at 2.2 Å", "FeAl₆ ends, before relaxing and in one cell of its face, in Al₄, Fe₂Al₄ at 1.3 Å, Al₄ at 2.7 Å"], "other_endings": [], "bonding": "shortest distance across 2.62 Å (Al–Ge, the film's atom first); contacts within 1.17 times their covalent radii and 0.7 Å of both atoms' shortest: Al–Ge 3.5 per nm² at 2.62 Å, Al–Mg 10.5 per nm² at 2.75–2.98 Å", "structure": {"cell_A": [[0.0, 6.342, 0.0], [-8.97, 0.0, 0.0], [0.0, 0.0, 50.4]], "symbols": "Mg Mg Ge Mg Mg Ge Mg Mg Ge Mg Mg Ge Mg Mg Ge Mg Mg Ge Mg Mg Ge Mg Mg Ge Mg Mg Ge Mg Mg Ge Mg Mg Ge Mg Mg Ge Mg Mg Ge Mg Mg Ge Mg Mg Ge Mg Mg Ge Mg Mg Ge Mg Mg Ge Mg Mg Ge Mg Mg Ge Al Al Al Al Fe Fe Al Al Al Al Al Al Al Al Al Al Al Al Fe Fe Al Al Al Al Al Al Al Al Al Al Al Al Fe Fe Al Al Al Al Al Al Al Al Al Al Al Al Fe Fe Al Al Al Al Al Al Al Al", "substrate_atoms": 60, "positions_from_the_learned_potential_A": [[-4.48, 4.63, 7.35], [-4.48, 1.71, 7.35], [-2.24, 3.17, 7.26], [-2.24, 1.61, 9.51], [-2.24, 4.73, 9.51], [-4.48, 0.0, 9.47], [-4.48, 4.76, 11.77], [-4.48, 1.59, 11.77], [-2.24, 3.17, 11.77], [-2.24, 1.59, 14.01], [-2.24, 4.76, 14.01], [-4.48, 0.0, 14.01], [-4.48, 4.76, 16.26], [-4.48, 1.59, 16.26], [-2.24, 3.17, 16.26], [-2.24, 1.59, 18.5], [-2.24, 4.76, 18.5], [-4.48, 0.0, 18.5], [-4.48, 4.76, 20.74], [-4.48, 1.59, 20.74], [-2.24, 3.17, 20.74], [-2.25, 1.59, 22.98], [-2.23, 4.76, 22.97], [-4.49, 6.34, 22.99], [-4.47, 4.75, 25.2], [-4.5, 1.59, 25.24], [-2.24, 3.17, 25.2], [-2.19, 1.62, 27.42], [-2.27, 4.81, 27.45], [-4.49, 0.03, 27.53], [-8.97, 4.63, 7.35], [-8.97, 1.71, 7.35], [-6.73, 3.17, 7.26], [-6.73, 1.61, 9.51], [-6.73, 4.73, 9.51], [-8.97, 0.0, 9.47], [0.0, 4.76, 11.77], [0.0, 1.59, 11.77], [-6.73, 3.17, 11.77], [-6.73, 1.59, 14.01], [-6.73, 4.76, 14.01], [0.0, 0.0, 14.01], [0.0, 4.76, 16.26], [0.0, 1.59, 16.26], [-6.73, 3.17, 16.26], [-6.73, 1.59, 18.5], [-6.73, 4.76, 18.5], [0.0, 0.0, 18.5], [0.0, 4.76, 20.74], [0.0, 1.59, 20.74], [-6.73, 3.17, 20.74], [-6.72, 1.59, 22.97], [-6.74, 4.76, 22.98], [-0.0, 0.01, 22.99], [-0.01, 4.75, 25.24], [-8.95, 1.6, 25.2], [-6.73, 3.18, 25.2], [-6.76, 1.55, 27.45], [-6.67, 4.73, 27.41], [-0.0, 6.32, 27.52], [-0.11, 1.76, 43.09], [-4.57, 4.6, 43.1], [-6.83, 0.01, 43.13], [-2.34, 0.01, 43.14], [-4.58, 0.3, 41.82], [-0.09, 6.06, 41.81], [-5.86, 2.33, 42.16], [-7.78, 4.04, 42.16], [-1.38, 4.04, 42.16], [-3.29, 2.32, 42.16], [-6.82, 0.01, 40.6], [-2.34, 0.01, 40.6], [-4.58, 4.54, 40.49], [-0.09, 1.82, 40.49], [-0.09, 4.96, 39.63], [-4.58, 1.4, 39.63], [-6.82, 3.18, 39.57], [-2.34, 3.18, 39.57], [-4.58, 3.43, 38.24], [-0.09, 2.93, 38.24], [-5.9, 5.44, 38.24], [-7.74, 0.92, 38.23], [-1.41, 0.92, 38.24], [-3.26, 5.45, 38.24], [-6.82, 3.18, 36.94], [-2.34, 3.18, 36.94], [-4.58, 1.34, 36.89], [-0.09, 5.02, 36.89], [-0.1, 1.85, 35.91], [-4.58, 4.51, 35.91], [-6.82, 0.01, 35.86], [-2.34, 0.01, 35.86], [-4.55, 0.27, 34.6], [-0.07, 6.09, 34.61], [-5.94, 2.23, 34.54], [-7.77, 4.06, 34.6], [-1.45, 4.12, 34.54], [-3.29, 2.31, 34.6], [-6.67, 6.14, 33.27], [-2.19, 0.23, 33.27], [-4.28, 4.6, 33.21], [-8.76, 1.76, 33.21], [-0.11, 5.03, 32.28], [-4.59, 1.33, 32.28], [-6.66, 3.46, 32.2], [-2.17, 2.9, 32.2], [-4.37, 3.48, 31.09], [-8.85, 2.89, 31.1], [-5.5, 5.5, 30.18], [-7.45, 0.89, 30.9], [-1.02, 0.86, 30.18], [-2.96, 5.48, 30.9], [-6.45, 3.08, 29.7], [-1.97, 3.29, 29.71], [-4.05, 1.52, 29.68], [-8.53, 4.84, 29.68]], "relaxed_positions_A": [[-4.48, 4.63, 7.35], [-4.48, 1.71, 7.35], [-2.24, 3.17, 7.26], [-2.24, 1.61, 9.51], [-2.24, 4.73, 9.51], [-4.48, 0.0, 9.47], [-4.48, 4.76, 11.77], [-4.48, 1.59, 11.77], [-2.24, 3.17, 11.77], [-2.24, 1.59, 14.01], [-2.24, 4.76, 14.01], [-4.48, 0.0, 14.01], [-4.48, 4.76, 16.26], [-4.48, 1.59, 16.26], [-2.24, 3.17, 16.26], [-2.24, 1.59, 18.5], [-2.24, 4.76, 18.5], [-4.48, 0.0, 18.5], [-4.48, 4.76, 20.74], [-4.48, 1.59, 20.74], [-2.24, 3.17, 20.74], [-2.25, 1.59, 22.98], [-2.24, 4.76, 22.98], [-4.48, 6.34, 22.99], [-4.47, 4.76, 25.22], [-4.49, 1.61, 25.24], [-2.24, 3.17, 25.21], [-2.19, 1.62, 27.45], [-2.27, 4.8, 27.46], [-4.49, 0.05, 27.53], [-8.97, 4.63, 7.35], [-8.97, 1.71, 7.35], [-6.73, 3.17, 7.26], [-6.73, 1.61, 9.51], [-6.73, 4.73, 9.51], [-8.97, 0.0, 9.47], [0.0, 4.76, 11.77], [0.0, 1.59, 11.77], [-6.73, 3.17, 11.77], [-6.73, 1.59, 14.01], [-6.73, 4.76, 14.01], [0.0, 0.0, 14.01], [0.0, 4.76, 16.26], [0.0, 1.59, 16.26], [-6.73, 3.17, 16.26], [-6.73, 1.59, 18.5], [-6.73, 4.76, 18.5], [0.0, 0.0, 18.5], [0.0, 4.76, 20.74], [0.0, 1.59, 20.74], [-6.73, 3.17, 20.74], [-6.72, 1.59, 22.98], [-6.73, 4.76, 22.98], [0.0, 0.01, 22.99], [-0.01, 4.74, 25.24], [-8.96, 1.59, 25.22], [-6.73, 3.18, 25.21], [-6.76, 1.56, 27.47], [-6.67, 4.74, 27.45], [-0.0, 6.31, 27.53], [-0.04, 1.77, 43.18], [-4.51, 4.6, 43.18], [-6.76, 0.01, 43.22], [-2.27, 0.01, 43.22], [-4.52, 0.3, 41.91], [-0.03, 6.07, 41.89], [-5.79, 2.33, 42.25], [-7.72, 4.04, 42.25], [-1.31, 4.04, 42.24], [-3.23, 2.33, 42.25], [-6.76, 0.01, 40.68], [-2.27, 0.01, 40.68], [-4.51, 4.55, 40.58], [-0.02, 1.82, 40.57], [-0.03, 4.96, 39.72], [-4.51, 1.4, 39.72], [-6.75, 3.18, 39.66], [-2.27, 3.18, 39.65], [-4.52, 3.43, 38.32], [-0.02, 2.93, 38.32], [-5.84, 5.44, 38.32], [-7.68, 0.92, 38.32], [-1.34, 0.92, 38.32], [-3.2, 5.45, 38.32], [-6.76, 3.18, 37.02], [-2.27, 3.18, 37.02], [-4.51, 1.34, 36.97], [-0.03, 5.02, 36.97], [-0.03, 1.85, 35.99], [-4.51, 4.51, 35.99], [-6.76, 0.01, 35.95], [-2.27, 0.01, 35.94], [-4.5, 0.28, 34.68], [-0.01, 6.09, 34.69], [-5.86, 2.25, 34.62], [-7.71, 4.05, 34.66], [-1.38, 4.11, 34.62], [-3.23, 2.31, 34.66], [-6.65, 6.18, 33.33], [-2.17, 0.18, 33.33], [-4.31, 4.61, 33.25], [-8.79, 1.75, 33.25], [-0.05, 5.01, 32.35], [-4.54, 1.35, 32.35], [-6.64, 3.4, 32.27], [-2.16, 2.96, 32.27], [-4.37, 3.46, 31.13], [-8.86, 2.9, 31.13], [-5.53, 5.48, 30.33], [-7.46, 0.88, 30.95], [-1.05, 0.88, 30.33], [-2.98, 5.48, 30.95], [-6.54, 3.1, 29.74], [-2.06, 3.26, 29.74], [-4.18, 1.52, 29.67], [-8.66, 4.84, 29.67]], "largest_force_eV_per_A": 0.042}, "run_times": ["structure search with the learned potential PET-MAD and D3 (116 atoms): 195 s on 16 vCPUs (AMD EPYC).", "r²SCAN+rVV10 potentials and edges of a bulk crystal in our DFT code (3 atoms): 4 s on 16 vCPUs (AMD EPYC).", "HSE06 band edges of a bulk crystal in our DFT code (3 atoms): 9 s on 16 vCPUs (AMD EPYC).", "r²SCAN+rVV10 relaxation of a slab in our DFT code, 3 runs (56 to 116 atoms): 52 to 720 s each on 16 vCPUs (AMD EPYC, Intel Xeon).", "r²SCAN+rVV10 single point of a slab in our DFT code, 3 runs (56 to 116 atoms): 69 to 273 s each on 16 vCPUs (Intel Xeon)."]}